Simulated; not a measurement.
{"series": "Local modes of B_Si–S_Si in silicon, by charge", "what_changes": "the charge", "about": "These values are gathered from the members' own records, and the series may have further members that aren't given here. A pair of members is compared in the methods that have both. The methods disagree on it if two put it in opposite orders, each by more than any stated margin, and it's otherwise too close to tell if one is within that margin. Signs are counted likewise. A percentage is null where the mean size is within the margin. Agreement between methods doesn't show that they're right.", "quantities": [{"quantity": "the harmonic wavenumber of the highest local vibrational mode of the defect's light atoms and their neighbours, in cm⁻¹", "methods_and_checks": ["Plane-wave PAW DFT in VASP, by finite displacements, in cells of 64 to 224 sites. Each method relaxes the defect itself, on one fixed lattice. A mode counts as local only outside the host's phonon bands, so a defect with none may still vibrate faster than one whose mode lies in a gap between them. Another method's value is for the mode that is highest in r²SCAN, though it may not be that method's own highest. It's r²SCAN's value times their ratio, which may be from a smaller cell or fewer k-points. A small v is a vacancy. For modes of heavier atoms, r²SCAN passed a check against 45 measured lines in semiconductors, with none in an oxide. It found no mode for one. Its harmonic values of the rest were 2.0% off on average and 9% at worst, and its changes between defects in one host were 8% off, with the right sign in 269 of the 270 that were over 3%. HSE06 was about 2% off, and PBEsol and RPBE 3 to 4% too low."], "members": [{"member": "0", "note": "In r²SCAN it lies 36% above the host's phonon bands. The light atom with the largest share is B (79%), which is nearest to Si at 2.01 Å and Si at 2.01 Å.", "r²SCAN": 705.0, "HSE06": 711.0, "PBEsol": 695.0, "RPBE": 702.0}, {"member": "+1", "note": "In r²SCAN it lies 33% above the host's phonon bands. The light atom with the largest share is B (78%), which is nearest to Si at 2.04 Å and Si at 2.04 Å.", "r²SCAN": 690.0, "HSE06": 698.0, "PBEsol": 688.0, "RPBE": 689.0}], "agreement": {"margin": 10.0, "all methods": {"on_each_member's_sign": {"agree": 2, "disagree": 0}, "on_each_pair's_order": {"agree": 0, "disagree": 0, "too_close_to_tell": 1}}, "HSE06 against r²SCAN": {"on_each_member's_sign": {"agree": 2, "disagree": 0}, "on_each_pair's_order": {"agree": 1, "disagree": 0}, "mean_difference": 7.0, "mean_absolute_difference_as_percent_of_the_mean_size": 1.0, "mean_absolute_difference_in_changes_between_members_as_percent_of_their_mean_size": 13.3}, "PBEsol against r²SCAN": {"on_each_member's_sign": {"agree": 2, "disagree": 0}, "on_each_pair's_order": {"agree": 0, "disagree": 0, "too_close_to_tell": 1}, "mean_difference": -6.0, "mean_absolute_difference_as_percent_of_the_mean_size": 0.9, "mean_absolute_difference_in_changes_between_members_as_percent_of_their_mean_size": 53.3}, "RPBE against r²SCAN": {"on_each_member's_sign": {"agree": 2, "disagree": 0}, "on_each_pair's_order": {"agree": 1, "disagree": 0}, "mean_difference": -2.0, "mean_absolute_difference_as_percent_of_the_mean_size": 0.3, "mean_absolute_difference_in_changes_between_members_as_percent_of_their_mean_size": 13.3}}}]}